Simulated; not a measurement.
{"formula": "HfNbTe4", "space_group": "C2/m", "property": "orbital make-up of the electronic states", "method": {"name": "r²SCAN+rVV10, with Löwdin's projections of the states", "program": "our DFT code", "known_error": "In our tests on 61 crystals, our DFT code and VASP agreed within 0.05 eV on a centre and 1 point on a share nine times in ten, but another choice of orbitals often changes a share by 10 to 60% of itself, and typically moves a centre by 0.1 eV, or by 0.3 for an early metal's d and 0.7 for a metal's p."}, "notes": ["Our DFT code projects the states on free atoms' orbitals, made orthogonal by Löwdin's method, and our own script averages over energy, so counts and shares are approximate.", "A shell's centre is the mean energy of the middle 80% of its filled states, over all its element's atoms, and its marks are the means around their 10% and 90% points. Its count includes its share of the bonds, so a formally empty shell has one too.", "Energies are from the Fermi level, and states are counted down to −17 eV. A shell may have gaps between its marks, so its centre is a mean and needn't be a level. Weight in a distant band can pull a mark far out, and the centre too.", "Densities of states are of both spins, and are converged to about 5%, except beside narrow peaks and in dips. Those at the Fermi level are averaged over about 0.1 eV, so beside a steep edge they take in its tail.", "The rest of the states lies in shells that aren't named, such as most elements' outer s, or in no orbital, as between the atoms. Most metals' empty p shells aren't projected on, so their neighbours' counts and shares take in part of that weight.", "These states are calculated without spin–orbit coupling, which would split Hf 5d and Te 5p."], "caution": "The crystal's structure or ground state is in some doubt; see the notes after the results.", "values": {"filled_shells": {"Hf 5d": {"electrons_per_atom": 3.0, "centre_eV": null, "lower_mark_eV": null, "upper_mark_eV": -1.0}, "Nb 4d": {"electrons_per_atom": 4.2, "centre_eV": -2.68, "lower_mark_eV": null, "upper_mark_eV": -0.4}, "Te 5s": {"electrons_per_atom": 1.8, "centre_eV": -11.39, "lower_mark_eV": -12.2, "upper_mark_eV": -7.9}, "Te 5p": {"electrons_per_atom": 4.2, "centre_eV": -3.02, "lower_mark_eV": -4.8, "upper_mark_eV": -1.3}}, "states_at_the_fermi_level_per_eV_per_atom": 0.52, "mean_states_per_eV_per_atom_in_ranges_from_the_fermi_level": {"−1.5 to 0 eV": 0.43, "−0.3 to 0 eV": 0.44, "0 to 0.3 eV": 0.53, "0 to 1.5 eV": 0.58}, "shares_at_the_fermi_level_percent": {"Nb 4d": 51, "Te 5p": 28, "Hf 5d": 16, "Te 5s": 1, "the rest": 3}, "states_at_the_fermi_level_per_eV_per_atom_of_its_element": {"Hf 5d": 0.49, "Nb 4d": 1.59, "Te 5s": 0.011, "Te 5p": 0.22}}, "structure": {"cell": {"a": 15.139, "b": 3.817, "c": 6.637, "beta": 115.93}, "sites": [["Hf", "2a", 0, 0, 0], ["Nb", "2d", 0, 0.5, 0.5], ["Te", "4i", 0.1306, 0, 0.7934], ["Te", "4i", 0.3681, 0, 0.6977]], "relaxed_in": "r²SCAN+rVV10", "starting_structure": "a guess, made by putting other elements into a structure that a learned potential had relaxed, and scaling its cell"}, "ground_state": {"method": "r²SCAN+rVV10", "program": "our DFT code", "energy_above_hull_meV_per_atom": 50, "magnetic_order": "ferromagnetic", "kind_of_order_is_decided_in_this_method": false}, "notes_on_the_results": {"notes": ["Part of Hf 5d lies far down, among the s bands, which pull its lower mark down to −8.9 eV, and can pull its centre too, which comes out at −3.14 eV, so neither is given as a value.", "Part of Nb 4d lies far down, among the s bands, which pull its lower mark down to −6.8 eV, so that isn't given as a value.", "Within 1.5 eV of the Fermi level the density of states, per eV and atom and averaged over about 0.1 eV, is highest (0.72) at +1.15 eV. Within 1.5 eV of the Fermi level it is lowest (0.29) at −0.60 eV.", "The remaining notes are on the crystal's structure and ground state.", "The magnetic order is undecided, since the lowest states are too close to rank with confidence. DFT often gives a metal weak moments that the real one lacks, so this one's may not be real."]}, "run_times": {"this_property": ["Our DFT code, r²SCAN+rVV10 single point with density of states, 3 runs (6 atoms, 3,564-point k-mesh for the density of states, spin-polarised): from 2.9 min to 3.8 min (both of those: 600 k-points) on 16 vCPUs, summing to 10 min."]}}